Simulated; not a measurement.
{"series": "Wet etching by HF₂⁻, with 2 further water molecules: M(OH)₃–OM(OH)₃", "what_changes": "the element M", "about": "These values are gathered from the members' own records, and the series may have further members that aren't given here. A pair of members is compared in the methods that have both. The methods disagree on it if two put it in opposite orders, each by more than any stated margin, and it's otherwise too close to tell if one is within that margin. Signs are counted likewise. A percentage is null where the mean size is within the margin. Agreement between methods doesn't show that they're right.", "quantities": [{"quantity": "the free-energy barrier at 25 °C, in kJ/mol, as the largest rise from the separate reactants, their complex or an intermediate", "methods_and_checks": ["Each cluster is a free molecule, whose name gives the bond that breaks after a dash, or as atoms 1 and 2 of its SMILES, and one step's rate isn't a film's etch rate. The functionals' values are def2-TZVPD single points by PySCF 2.15.1, in SMD water unless another continuum is named, on B3LYP-D4's structures, which a learned potential proposed, and with B3LYP-D4's vibrations. Any CCSD(T) is Psi4 1.11's DLPNO, with MP2's correction to the basis limit and ωB97M-V's solvation. The separate reactants are the cluster alone, and the etchant with its waters, each at 1 mol/L but for water, which is pure. Every method's barrier is along the path whose top is the lowest found by ωB97M-V, though it may start from a minimum beside that path, and every method's highest free energy is on that same path, which needn't be the lowest by the other methods. These calculations missed their check against measurements. ωB97M-V's barriers are 13 kJ/mol (17%) off on average for molecules in water, and order 49 of 53 clearly different pairs rightly, but its differences are about as far off as the measured ones are large. Against films' etch rates it's 27 kJ/mol (30%) off for Si, Ge and their compounds, and 44 (54%) too low for metals' oxides. It orders only 24 of 35 clear pairs of films rightly, and wrongly makes nitride faster than silica in dilute HF, and Ge slower than Si in H₂O₂.", {"for": ["Sn(OH)₃–OSn(OH)₃", "Zr(OH)₃–OZr(OH)₃", "Hf(OH)₃–OHf(OH)₃"], "about": "A metal starts with at most four neighbours here, fewer than it has in many solids, and so may react far more easily than its film. Its levels include its uptake of water, which is taken to be fast, so they aren't like for like with a nonmetal's. It can take up only the case's own few waters, which it shares with any second metal, so it may still have too few."}], "members": [{"member": "Si(OH)₃–OSi(OH)₃", "note": "Associative.", "ωB97M-V": 42.7, "PBE0-D3(BJ)": 50.5, "r²SCAN-D4": 46.9, "LC-ωPBE-D3(BJ)": 50.9, "ωB97M-V in C-PCM": 45.3}, {"member": "Ge(OH)₃–OGe(OH)₃", "note": "Associative.", "ωB97M-V": 20.1, "PBE0-D3(BJ)": 23.8, "r²SCAN-D4": 11.3, "LC-ωPBE-D3(BJ)": 30.7, "ωB97M-V in C-PCM": 18.5}, {"member": "Sn(OH)₃–OSn(OH)₃", "note": "Binding first.", "ωB97M-V": 53.0, "PBE0-D3(BJ)": 51.6, "r²SCAN-D4": 56.9, "LC-ωPBE-D3(BJ)": 56.0, "ωB97M-V in C-PCM": 53.0}, {"member": "Zr(OH)₃–OZr(OH)₃", "note": "Binding first.", "ωB97M-V": 61.2, "PBE0-D3(BJ)": 52.2, "r²SCAN-D4": 55.3, "LC-ωPBE-D3(BJ)": 60.4, "ωB97M-V in C-PCM": 66.4}, {"member": "Hf(OH)₃–OHf(OH)₃", "note": "Binding first.", "ωB97M-V": 63.2, "PBE0-D3(BJ)": 56.9, "r²SCAN-D4": 58.2, "LC-ωPBE-D3(BJ)": 64.4, "ωB97M-V in C-PCM": 73.6}], "agreement": {"margin": 4.0, "all methods": {"on_each_member's_sign": {"agree": 5, "disagree": 0}, "on_each_pair's_order": {"agree": 5, "disagree": 0, "too_close_to_tell": 5}}, "PBE0-D3(BJ) against ωB97M-V": {"on_each_member's_sign": {"agree": 5, "disagree": 0}, "on_each_pair's_order": {"agree": 6, "disagree": 0, "too_close_to_tell": 4}, "mean_difference": -1.04, "mean_absolute_difference_as_percent_of_the_mean_size": 11.7, "mean_absolute_difference_in_changes_between_members_as_percent_of_their_mean_size": 41.6}, "r²SCAN-D4 against ωB97M-V": {"on_each_member's_sign": {"agree": 5, "disagree": 0}, "on_each_pair's_order": {"agree": 7, "disagree": 0, "too_close_to_tell": 3}, "mean_difference": -2.32, "mean_absolute_difference_as_percent_of_the_mean_size": 11.6, "mean_absolute_difference_in_changes_between_members_as_percent_of_their_mean_size": 34.2}, "LC-ωPBE-D3(BJ) against ωB97M-V": {"on_each_member's_sign": {"agree": 5, "disagree": 0}, "on_each_pair's_order": {"agree": 9, "disagree": 0, "too_close_to_tell": 1}, "mean_difference": 4.44, "mean_absolute_difference_as_percent_of_the_mean_size": 9.9, "mean_absolute_difference_in_changes_between_members_as_percent_of_their_mean_size": 28.5}, "ωB97M-V in C-PCM against ωB97M-V": {"on_each_member's_sign": {"agree": 5, "disagree": 0}, "on_each_pair's_order": {"agree": 9, "disagree": 0, "too_close_to_tell": 1}, "mean_difference": 3.32, "mean_absolute_difference_as_percent_of_the_mean_size": 8.2, "mean_absolute_difference_in_changes_between_members_as_percent_of_their_mean_size": 27.9}}}, {"quantity": "the path's highest free energy above the separate reactants at 25 °C, in kJ/mol", "methods_and_checks": ["Each cluster is a free molecule, whose name gives the bond that breaks after a dash, or as atoms 1 and 2 of its SMILES, and one step's rate isn't a film's etch rate. The functionals' values are def2-TZVPD single points by PySCF 2.15.1, in SMD water unless another continuum is named, on B3LYP-D4's structures, which a learned potential proposed, and with B3LYP-D4's vibrations. Any CCSD(T) is Psi4 1.11's DLPNO, with MP2's correction to the basis limit and ωB97M-V's solvation. The separate reactants are the cluster alone, and the etchant with its waters, each at 1 mol/L but for water, which is pure. Every method's barrier is along the path whose top is the lowest found by ωB97M-V, though it may start from a minimum beside that path, and every method's highest free energy is on that same path, which needn't be the lowest by the other methods. These calculations missed their check against measurements. ωB97M-V's barriers are 13 kJ/mol (17%) off on average for molecules in water, and order 49 of 53 clearly different pairs rightly, but its differences are about as far off as the measured ones are large. Against films' etch rates it's 27 kJ/mol (30%) off for Si, Ge and their compounds, and 44 (54%) too low for metals' oxides. It orders only 24 of 35 clear pairs of films rightly, and wrongly makes nitride faster than silica in dilute HF, and Ge slower than Si in H₂O₂.", {"for": ["Sn(OH)₃–OSn(OH)₃", "Zr(OH)₃–OZr(OH)₃", "Hf(OH)₃–OHf(OH)₃"], "about": "A metal starts with at most four neighbours here, fewer than it has in many solids, and so may react far more easily than its film. Its levels include its uptake of water, which is taken to be fast, so they aren't like for like with a nonmetal's. It can take up only the case's own few waters, which it shares with any second metal, so it may still have too few."}], "members": [{"member": "Si(OH)₃–OSi(OH)₃", "ωB97M-V": 41.7, "PBE0-D3(BJ)": 44.3, "r²SCAN-D4": 32.4, "LC-ωPBE-D3(BJ)": 50.9, "ωB97M-V in C-PCM": 41.5}, {"member": "Ge(OH)₃–OGe(OH)₃", "ωB97M-V": 20.1, "PBE0-D3(BJ)": 23.8, "r²SCAN-D4": 5.5, "LC-ωPBE-D3(BJ)": 30.7, "ωB97M-V in C-PCM": 14.8}, {"member": "Sn(OH)₃–OSn(OH)₃", "ωB97M-V": -25.3, "PBE0-D3(BJ)": -13.5, "LC-ωPBE-D3(BJ)": -18.7, "ωB97M-V in C-PCM": -43.8}, {"member": "Zr(OH)₃–OZr(OH)₃", "ωB97M-V": -10.5, "PBE0-D3(BJ)": 1.8, "r²SCAN-D4": -18.4, "LC-ωPBE-D3(BJ)": -4.2, "ωB97M-V in C-PCM": -43.8}, {"member": "Hf(OH)₃–OHf(OH)₃", "ωB97M-V": -14.0, "PBE0-D3(BJ)": -1.2, "r²SCAN-D4": -19.8, "LC-ωPBE-D3(BJ)": -9.2, "ωB97M-V in C-PCM": -51.3}]}]}